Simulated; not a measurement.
{"series": "Sc in place of Mo at the dislocations of Mo", "what_changes": "the dislocation", "about": "These values are gathered from the members' own records, and the series may have further members that aren't given here. A pair of members is compared in the methods that have both. The methods disagree on it if two put it in opposite orders, each by more than any stated margin, and it's otherwise too close to tell if one is within that margin. Signs are counted likewise. A percentage is null where the mean size is within the margin. Agreement between methods doesn't show that they're right.", "quantities": [{"quantity": "the binding energy at the best place found, in eV (positive for attraction)", "methods_and_checks": ["Plane-wave PAW DFT, on periodic arrays of dislocations 1 to 4 nm apart. PBEsol relaxed the structures, or RPBE those of Fe, Co and Ni, and the other methods are single points. This kind of calculation narrowly missed its check against measurements. r²SCAN gave 9 of 13 bindings within a factor of 1.5 (median error 18%), while H in Al, N in Fe, O in Ta and Ag in Al were 36 to 70% too weak. Differences between like cases had 13 of 16 signs right, but a median error of 53%, where 50% was allowed. That covers only the hosts Al, Fe, Ni, Cu, Ag, Ta and W."], "members": [{"member": "1/2⟨111⟩ edge dislocation", "PBEsol": 0.81, "r²SCAN": 0.9, "RPBE": 0.84}, {"member": "1/2⟨111⟩ screw dislocation", "PBEsol": 0.13, "r²SCAN": 0.23, "RPBE": 0.19}, {"member": "1/2⟨111⟩ 71° mixed dislocation", "PBEsol": 0.61, "r²SCAN": 0.73, "RPBE": 0.68}, {"member": "⟨100⟩ edge dislocation", "PBEsol": 1.11, "r²SCAN": 1.21, "RPBE": 1.12}], "agreement": {"margin": 0.03, "all methods": {"on_each_member's_sign": {"agree": 4, "disagree": 0}, "on_each_pair's_order": {"agree": 6, "disagree": 0}}, "r²SCAN against PBEsol": {"on_each_member's_sign": {"agree": 4, "disagree": 0}, "on_each_pair's_order": {"agree": 6, "disagree": 0}, "mean_difference": 0.102, "mean_absolute_difference_as_percent_of_the_mean_size": 15.4, "mean_absolute_difference_in_changes_between_members_as_percent_of_their_mean_size": 2.9}, "RPBE against PBEsol": {"on_each_member's_sign": {"agree": 4, "disagree": 0}, "on_each_pair's_order": {"agree": 6, "disagree": 0}, "mean_difference": 0.0425, "mean_absolute_difference_as_percent_of_the_mean_size": 6.4, "mean_absolute_difference_in_changes_between_members_as_percent_of_their_mean_size": 6.7}}}]}